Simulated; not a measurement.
{"reaction": "Hf(CH3O)4 + Cl → Hf(CH3O)3(HCHO) + HCl", "what": "Abstraction in the gas: Cl takes H from C.", "about": "One reaction of two uncharged molecules in the gas. The first is a precursor for atomic layer or chemical vapour deposition, a fragment of one or the product of its earlier exchanges, and the other a co-reactant, etchant, by-product or radical that it may meet. Such reactions run where doses overlap, and are only analogues of those on a surface. The reaction was listed by rule, so the same pair may react faster in another way, and its molecules may never have been made. Each is taken as a monomer, though some, such as BH3 and many of Al's, dimerise. Formulas show which atoms are joined, and no multiple bonds.", "method": {"program": "PySCF 2.15.1, in Gaussian basis sets with density fitting. Elements beyond Kr have scalar-relativistic core potentials, and lighter ones no relativity.", "search": "The learned potential OrbMol-v2 searched each molecule's shapes, conformers and spins. It sought the path from random guesses with the bonds half made, and by drawing the free molecules together, and followed each saddle down on both sides. Isomers of one complex are taken to interconvert freely.", "structures": "The lowest few forms of each molecule and the lowest path's saddles were relaxed in ωB97X-D3(BJ), in def2-TZVP with def2-SVP on C and H. So were that path's intermediates, and the reactants' complex and the deepest one where the potential binds them by over 34 kJ/mol, in one whole spin. That functional also gave the harmonic vibrations (by finite differences), the dipoles, the Mayer bond orders and the Hirshfeld charges, whose free atoms are spherical, spin-restricted Hartree–Fock ones.", "energies": "Single points on those structures in def2-TZVPD, with no counterpoise correction. ωB97M-V is the main method, and each molecule has the spin that is lowest in it. Open shells are unrestricted, and so is a singlet saddle, pair's complex or molecule with a partly filled d shell, where ωB97X-D3(BJ) finds that lower. Those states were tested for stability only in that functional, from which the others start. The d⁰ molecules of Cr, Ru and Os were tested too, unless a doubt says otherwise, but are taken as open shells only where all four functionals prefer that by 8 kJ/mol or more, since exact exchange favours it. Other singlet molecules are restricted and untested. r²SCAN has no exact exchange, and usually puts barriers too low. Spin–orbit coupling is left out, but for the levels of free O, OH and halogen atoms, which are from separate first-order PBE0 runs in our DFT code.", "thermal_terms": "Ideal gases at 1 bar, of rigid rotors with unscaled harmonic vibrations, each in one conformer. The entropy of modes under about 100 cm⁻¹ is damped by Grimme's formula. All the methods share these terms.", "rates": "Transition-state theory from the free reactants over each saddle, with Eckart's tunnelling. That is in series with their meeting, as hard spheres 5 Å across, and with the products' parting, by detailed balance with such a meeting (or for a single product, with its falling apart at kT/h). They're forward rates, in the limit of high pressure, with any complex in a steady state. An error of 10 kJ/mol changes one eightfold at 300 °C. The shared entropies' error can be tenfold too, and isn't in the spread."}, "known_errors": ["Against measurements on small molecules, ωB97M-V missed three of our five marks. Its reaction enthalpies are off by 7 kJ/mol on average (8%) in 27 cases with no transition metal, which passed, and by 20 (24%) in 14 with one, which missed. Its 16 rates of abstraction are off threefold on average, which passed. Its 12 other rates are off twentyfold, and their changes between like cases by 106%, which missed. The worst are its only two of transition metals: Ti(NMe2)4 with NH3 is ten million times too slow, for no known reason, and Fe(CO)4 with H2, which changes spin, 20,000 times too fast. Its 20 activation energies are off by 7 kJ/mol (42%), which missed. In that order CCSD(T), which lacks that Ti case, is off by 6%, 16%, elevenfold, eightfold and 21%. Four more cases have no calculated rate. Nearly all the rates are of silanes and germanes, and none is of Mo, W, Ru, Rh or Ir, nor of an exchange between centres, a silylation, an addition to an oxo or a transfer of O.", "In 47 random cases with a rate, most of them small, a separate search from other random starts gave one over ten times higher in 1 (2%), by 300,000 times, and over ten times lower in 2.", "DFT refines only the potential's lowest saddle for a stage, unless that fails. "], "molecules": {"Hf(CH3O)4": {"spin": "singlet", "reacting_bonds": ["C–H 1.10 Å, order 0.98"], "charges_e": ["Hf +0.88", "C -0.03"], "dipole_D": 0.02, "symmetry_number": 12}, "Cl": {"spin": "doublet", "dipole_D": 0.0, "symmetry_number": 1}, "Hf(CH3O)3(HCHO)": {"spin": "doublet", "charges_e": ["Hf +0.89"], "dipole_D": 1.38, "symmetry_number": 1}, "HCl": {"spin": "singlet", "reacting_bonds": ["Cl–H 1.28 Å, order 0.99"], "charges_e": ["Cl -0.13"], "dipole_D": 1.26, "symmetry_number": 1}}, "reaction_enthalpy_at_298_K_kJ_mol": {"ωB97M-V": -39.0, "PW6B95-D3(BJ)": -41.2, "PBE0-D3(BJ)": -44.9, "r²SCAN-D4": -55.2, "range": "16.2 kJ/mol, 36% of their mean size", "signs": "agree"}, "of_which_zero_point_kJ_mol": -20.6, "reaction_entropy_at_298_K_J_mol_K": 59.1, "ωB97M-V_reaction_free_energy_at_1_bar_kJ_mol": {"100 °C": -61.3, "200 °C": -67.7, "300 °C": -74.3, "400 °C": -81.0}, "paths": [{"whole_spin": "doublet", "tries": 88, "path": "The lowest found. A lower one may exist.", "stages": [{"no_barrier": "On the potential the free reactants can fall together into the products' complex with no barrier. ωB97X-D3(BJ) single points at 20 places on that approach, from +3 to -55 kJ/mol over those molecules in their lowest spins, show none over 4 kJ/mol, though one between two of them wouldn't show, and that functional and basis tend to bind more than ωB97M-V does."}], "lowest_complexes_found": [{"what": "the reactants' complex", "enthalpy_over_the_free_reactants_at_298_K_kJ_mol": {"ωB97M-V": -86.1, "PW6B95-D3(BJ)": -89.5, "PBE0-D3(BJ)": -92.8, "r²SCAN-D4": -111.2, "range": "25.1 kJ/mol, 26% of their mean size", "signs": "agree"}, "entropy_at_298_K_J_mol_K": -103.7, "parting": ["C–H 1.11 Å, order 0.89"], "forming": ["Cl–H 3.00 Å, order 0.00"], "other_bonds_between_the_two": ["Hf–Cl 2.43 Å, order 0.88"], "charge_on_the_first_reactants_atoms_e": 0.28, "spin_on_them": 0.96}]}], "rates": {"no_saddle": "The methods enter only by the reaction's free energy, so their agreement says nothing of the rate's error.", "°C": [100, 200, 300, 400], "log10_rate_constant_cm3_per_molecule_and_s": {"hard spheres": [-9.4, -9.4, -9.3, -9.3]}, "ωB97M-V_log10_chance_per_collision": [0.0, 0.0, 0.0, 0.0], "ωB97M-V_limited_at_300_°C_by": "the reactants' meeting, so this is only a ceiling, and the need to line up can make the real rate far lower"}, "run_times": ["search over shapes, conformers and spins, with the learned potential OrbMol-v2, 3 runs (2 to 21 atoms): 10 to 87 s each on 4 vCPUs (AMD EPYC).", "ωB97X-D3(BJ) relaxations and vibrations, and single points in four functionals, in PySCF, 2 runs (20 to 21 atoms): 1,650 to 3,802 s each on 8 vCPUs (AMD EPYC, Intel Xeon).", "ωB97X-D3(BJ) relaxations and vibrations, and single points in four functionals, in PySCF, 2 runs (1 to 2 atoms): 4 to 8 s each on 4 vCPUs (AMD EPYC).", "search for a reaction's path, with the learned potential OrbMol-v2 (22 atoms): 705 s on 16 vCPUs (AMD EPYC).", "ωB97X-D3(BJ) single points along a path, in PySCF (22 atoms): 1,666 s on 16 vCPUs (AMD EPYC).", "ωB97X-D3(BJ) relaxation of a complex, its vibrations, and single points in four functionals, in PySCF (22 atoms): 3,980 s on 16 vCPUs (AMD EPYC)."]}